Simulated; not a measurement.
{"formula": "La5GdN6", "space_group": "P1", "property": "effective masses", "method": {"name": "r²SCAN without spin–orbit coupling or phonons, as the bare bands' conductivity masses, averaged over each edge's carriers at 300 K", "program": "The DFT code and BoltzTraP2 26.3.1", "known_error": "We have no test on magnets, whose masses depend strongly on the functional."}, "notes": ["A carrier's mass is the harmonic mean over directions.", "The distance to the next band is the least at one k-point, among the states within 0.1 eV of the edge.", "A density-of-states mass is that of one band with both spins which would hold as many carriers.", "Spin–orbit coupling on its heavy atoms can change the masses markedly.", "The moments are held in their order, which a real crystal may have lost at 300 K. Another order, even of nearly the same energy, can halve or double a heavy mass.", "Coordinates of k are in the reciprocal axes of the conventional cell.", "The remaining notes are on the crystal's structure and ground state.", "r²SCAN can choose the wrong magnetic order, or give one to a crystal that really has none."], "caution": "The crystal's structure or ground state is in some doubt; see the notes after the results.", "structure": {"cell": {"a": 6.463, "b": 6.374, "c": 6.378, "alpha": 72.17, "beta": 60.88, "gamma": 80.92}, "sites": [["La", "1a", 0, 0, 0], ["La", "1a", 0.0056, 0.4977, 0.4978], ["La", "1a", 0.3397, 0.4984, 0.8306], ["La", "1a", 0.3454, 0.0006, 0.3262], ["La", "1a", 0.6724, -0.0046, 0.6664], ["Gd", "1a", 0.6726, 0.4992, 0.1648], ["N", "1a", 0.3357, 0.2135, 0.6163], ["N", "1a", 0.3509, 0.7068, 0.118], ["N", "1a", 0.6671, 0.2253, 0.9511], ["N", "1a", 0.6674, 0.716, 0.4386], ["N", "1a", 0.9817, 0.7056, 0.8036], ["N", "1a", 0.9967, 0.2155, 0.2842]], "relaxed_in": "r²SCAN", "starting_structure": "a guess, made by putting other elements into another crystal's structure, and relaxing or resizing it with learned potentials"}, "values": {"electron_mass_mₑ": 0.9, "electron_masses_by_direction_mₑ": {"at 18° from [1−10]": 0.46, "along [011]": 1.1, "at 18° from [11−1]": 4.0}, "electron_density_of_states_mass_mₑ": 1.5, "effective_density_of_conduction_states_at_300_K_per_cm3": 4.4e+19, "conduction_bottom_at": "near k = (0.47, 0.44, 0.44)", "distance_to_the_next_conduction_band_of_its_spin_eV": 0.36, "distance_to_the_conduction_bottom_of_the_other_spin_eV": 0.02, "hole_mass_mₑ": 0.74, "hole_masses_by_direction_mₑ": {"along [011]": 0.32, "at 8° from [01−1]": 2.0, "at 8° from the normal to the bc plane": 2.2}, "hole_density_of_states_mass_mₑ": 0.92, "effective_density_of_valence_states_at_300_K_per_cm3": 2.2e+19, "valence_top_at": "zone-boundary point k = (0.5, 0, 0)", "distance_to_the_next_valence_band_of_its_spin_eV": 0.17, "distance_to_the_valence_top_of_the_other_spin_eV": 0.02}, "ground_state": {"method": "r²SCAN", "program": "dft", "energy_above_hull_meV_per_atom": 16, "magnetic_order": "ferromagnetic", "kind_of_order_is_decided_in_this_method": false}, "notes_on_the_results": {"notes": ["The remaining notes are on the crystal's structure and ground state.", "The crystal's structure is within 0.1 Å of space group Cm.", "The magnetic order is undecided, since the lowest states are too close to rank with confidence.", "At its size, the gap in r²SCAN is typically 20 to 40% too narrow, by our tests, and can be under half the real one."]}, "run_times": {"this_property": ["r²SCAN single point with band energies, 6 runs (12 atoms, 210 k-points, spin-polarised): from 77 s (bands at 1 k-point) to 2.4 min (bands at 293 k-points) on 16 vCPUs (Intel Xeon), summing to 11 min.", "BoltzTraP2, band interpolation and Boltzmann transport (12 atoms, 8 bands, 671 irreducible k-points): 12 s on 4 vCPUs (AMD EPYC).", "Together these used 3.0 vCPU-hours."]}}